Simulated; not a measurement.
{"formula": "Cs4P3", "space_group": "Cmcm", "property": "orbital make-up of the electronic states", "method": {"name": "r²SCAN+rVV10, with Löwdin's projections of the states", "program": "our DFT code", "known_error": "In our tests on 61 crystals, our DFT code and VASP agreed within 0.05 eV on a centre and 1 point on a share nine times in ten, but another choice of orbitals often changes a share by 10 to 60% of itself, and typically moves a centre by 0.1 eV, or by 0.3 for an early metal's d and 0.7 for a metal's p."}, "notes": ["Our DFT code projects the states on free atoms' orbitals, made orthogonal by Löwdin's method, and our own script averages over energy, so counts and shares are approximate.", "A shell's centre is the mean energy of the middle 80% of its filled states, over all its element's atoms, and its marks are the means around their 10% and 90% points. Its count includes its share of the bonds, so a formally empty shell has one too.", "Energies are from the valence-band top, and states are counted down to −17 eV. A shell may have gaps between its marks, so its centre is a mean and needn't be a level. Weight in a distant band can pull a mark far out, and the centre too.", "The shares of the highest filled and the lowest empty state are means over any states that are degenerate with them. Those within 0.3 eV can differ, since a flatter band nearby can outweigh that state.", "The rest of the states lies in shells that aren't named, such as most elements' outer s, or in no orbital, as between the atoms. Most metals' empty p shells aren't projected on, so their neighbours' counts and shares take in part of that weight.", "The empty d shell of Cs isn't projected on, so the other atoms' shares take in part of that weight.", "These states are calculated without spin–orbit coupling, which would split Cs 5p.", "The remaining notes are on the crystal's structure and ground state.", "r²SCAN+rVV10 can choose the wrong magnetic order, or give one to a crystal that really has none."], "caution": "The crystal's structure or ground state is in some doubt; see the notes after the results.", "structure": {"cell": {"a": 5.536, "b": 12.06, "c": 15.305}, "sites": [["Cs", "4a", 0, 0, 0], ["Cs", "4c", 0, 0.0207, 0.25], ["Cs", "8f", 0, 0.3134, 0.1145], ["P", "4c", 0, 0.7159, 0.25], ["P", "8f", 0, 0.3739, 0.6264]], "relaxed_in": "r²SCAN+rVV10", "starting_structure": "a guess, made by putting other elements into another crystal's structure, and relaxing or resizing it with learned potentials"}, "values": {"filled_shells": {"Cs 5p": {"electrons_per_atom": 5.9, "centre_eV": -10.09, "lower_mark_eV": -11.0, "upper_mark_eV": -9.5}, "P 3p": {"electrons_per_atom": 4.1, "centre_eV": -2.22, "lower_mark_eV": -6.6, "upper_mark_eV": -0.6}}, "shares_within_0.3_eV_of_the_valence_band_top_percent": {"P 3p": 81, "the rest": 19}, "shares_within_0.3_eV_of_the_conduction_band_bottom_percent": {"P 3p": 78, "the rest": 22}, "shares_of_the_highest_filled_state_percent": {"P 3p": 86, "the rest": 14}, "shares_of_the_lowest_empty_state_percent": {"P 3p": 76, "the rest": 24}}, "ground_state": {"method": "r²SCAN+rVV10", "program": "our DFT code", "energy_above_hull_meV_per_atom": 1, "magnetic_order": "antiferromagnetic"}, "notes_on_the_results": {"notes": ["The highest energy at which Cs 5p holds most of the states is −9.21 eV, and the next band begins 1.95 eV above that.", "The remaining notes are on the crystal's structure and ground state.", "In r²SCAN+rVV10, a gap as narrow as this crystal's is often half the real one, or less."]}, "run_times": {"this_property": ["Our DFT code, r²SCAN+rVV10 single point with density of states (14 atoms, 108 k-points, 484-point k-mesh for the density of states, spin-polarised): 4.0 min on 16 vCPUs (Intel Xeon)."]}}